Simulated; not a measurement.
{"property": "segregation of a dopant, solute or vacancy to a planar fault", "host": "GaP", "host_structure": "zinc-blende", "fault": "coherent twin boundary on (1 1 1)", "guest": "Ti on a site of Ga, at a charge of +1", "series": ["Guests on sites of Ga at the coherent twin boundary on (1 1 1) in zinc-blende GaP"], "definition": "A segregation energy is that of the cell with the guest at a site, less that with it at the reference, 8.3 Å from the fault's middle. A negative one means that the fault binds the guest. The twin is a rotated one, which keeps the crystal's polarity. The cell has a uniform background of opposite charge, and no free carriers. The record is for this charge alone, which needn't be the stable one. The fault is polar: in r²SCAN an electron's potential energy steps by −0.003 eV across it, as the height rises towards the cation face. So a positive guest lies 0.003 eV higher anywhere above the fault, until free carriers screen the step. Its energies are shifted to count from the crystal on the other side, with the repeated cell's own field taken out. Every method takes r²SCAN's step, so they agree more than they otherwise would. ", "method": "r²SCAN in VASP 6.6.1, with plane waves and PAW, in a fixed periodic cell of 288 sites, in which the faults lie 19 Å apart and the guest 13.4 Å from its images. The learned potential PET-MAD, which knows no charge, relaxed 24 starts, with the guest or its neighbours pushed off each site. r²SCAN relaxed every atom, from each ideal site, shaken and without symmetry. It took the PAW files P, Ga and Ti_sv, and our own optimiser moved the atoms. Any Bader charges are critic2's, on VASP's grid, and any moments are within the PAW spheres. The plane waves had a cutoff of 350 eV, with Gaussian smearing of 0.01 eV, and energies are taken to zero width. The k-mesh was 2×2×1, shifted off Γ. Each final structure was run with and without spin, unless it had closed shells and a gap of over 0.4 eV, and the lower state kept. HSE06 and PBEsol repeated the main sites as single points on r²SCAN's structures, at 350 and 350 eV. The structures were scaled by 1.001 for PBEsol, which brings the pure host to that functional's own volume. HSE06 began from r²SCAN's spin, at the one k-point (¼, ¼, ¼) and with a coarser grid for the orbitals, and its energies add r²SCAN's change from those to its own mesh and grid. There is no spin–orbit coupling, and no vibration or temperature. Neighbours are listed out to 2.89 Å, or to 1.22 times the nearest one's distance if that is more. The clean fault's and the perfect crystal's values are from smaller cells, with their own meshes and cutoffs. VASP's warning BRMIX is harmless where it comes from starting a charged cell with neutral atoms' densities.", "known_errors": "No segregation energy has been checked against a measurement. Wider or longer cells moved ten guests' energies by 0.003 eV (3%) on average, and at most by 0.019. A search with about three times the starts, and harder shakes, changed one of 32 cases drawn at random by over 0.01 eV: an interstitial H, by 0.08. None of those guests had a lone pair. Any checks and tests that are quoted were made in another program, our DFT code, on like cells. On 33 cases in semiconductors, the two programs' segregation energies differed on average by 0.005 eV (2%) in r²SCAN and 0.004 (2%) in HSE06, and at most by 0.04 of 1.5 eV.", "segregation_energy_on_the_site_nearest_the_fault's_middle_eV": {"r2SCAN": -0.048, "HSE06": -0.043, "PBEsol": -0.054}, "agreement": "The methods agree on the sign. They span 0.011, or 23% of their mean size.", "sites": [{"height_ang": -1.19, "segregation_energy_eV": {"r2SCAN": -0.048, "HSE06": -0.043, "PBEsol": -0.054}, "r2SCAN": {"without_the_guest": {"stacking": "hexagonal", "neighbours_ang": "3 P at 2.369, 1 P at 2.378"}, "neighbours_ang": "1 P at 2.386, 3 P at 2.396", "move_off_the_site_ang": 0.01, "bader_charge_e": 1.6, "gap_on_a_mesh_that_misses_the_band_edges_eV": 0.79}}, {"height_ang": 1.98, "segregation_energy_eV": {"r2SCAN": -0.033, "HSE06": -0.028, "PBEsol": -0.033}, "r2SCAN": {"without_the_guest": {"stacking": "cubic", "neighbours_ang": "4 P at 2.368"}, "neighbours_ang": "3 P at 2.394, 1 P at 2.401", "move_off_the_site_ang": 0.04, "bader_charge_e": 1.6, "gap_on_a_mesh_that_misses_the_band_edges_eV": 0.73}}, {"height_ang": -4.35, "segregation_energy_eV": {"r2SCAN": -0.007}, "r2SCAN": {"without_the_guest": {"stacking": "cubic", "neighbours_ang": "4 P at 2.367"}, "neighbours_ang": "1 P at 2.388, 3 P at 2.394", "move_off_the_site_ang": 0.01, "bader_charge_e": 1.6, "gap_on_a_mesh_that_misses_the_band_edges_eV": 0.75}}, {"height_ang": 5.13, "segregation_energy_eV": {"r2SCAN": 0.008}, "r2SCAN": {"without_the_guest": {"stacking": "cubic", "neighbours_ang": "4 P at 2.367"}, "neighbours_ang": "4 P at 2.393", "move_off_the_site_ang": 0.01, "bader_charge_e": 1.6, "gap_on_a_mesh_that_misses_the_band_edges_eV": 0.74}}, {"height_ang": -7.5, "segregation_energy_eV": {"r2SCAN": 0.0}, "r2SCAN": {"without_the_guest": {"stacking": "cubic", "neighbours_ang": "4 P at 2.367"}, "neighbours_ang": "4 P at 2.393", "move_off_the_site_ang": 0.01, "bader_charge_e": 1.6, "gap_on_a_mesh_that_misses_the_band_edges_eV": 0.75}}, {"height_ang": 8.29, "role": "the reference", "stands_at_eV": 0.002, "r2SCAN": {"without_the_guest": {"stacking": "cubic", "neighbours_ang": "4 P at 2.367"}, "neighbours_ang": "3 P at 2.393, 1 P at 2.395", "move_off_the_site_ang": 0.01, "bader_charge_e": 1.6, "gap_on_a_mesh_that_misses_the_band_edges_eV": 0.75}}], "clean_fault_r2SCAN": {"energy_mJ_per_m2": 20.4, "expansion_along_the_normal_ang": 0.013, "volume_for_each_site_ang3": 20.43}, "perfect_crystal_r2SCAN": {"space_group": "F-43m (216)", "unstrained_cell_to_which_the_indices_refer": {"a_ang": 5.466, "b_ang": 5.466, "c_ang": 5.466, "alpha": 90.0, "beta": 90.0, "gamma": 90.0}, "bulk_modulus_at_fixed_shape_and_sites_GPa": 91, "unstrained_gap_on_its_own_denser_mesh_eV": 1.9}, "structures_r2SCAN": {"about": "The atoms are those nearest the guest, in Å from it, with z along the fault's normal.", "cell_ang": [[11.596, -6.695, 0.0], [0.0, 13.39, 0.0], [0.0, 0.0, 37.899]], "at_a_height_of_-1.19_ang": ["Ti 0.000 0.000 0.000", "P -0.005 -0.002 2.386", "P 1.952 1.127 -0.812", "P -1.953 1.126 -0.812", "P -0.002 -2.255 -0.812", "Ga 1.930 3.383 0.009", "Ga 3.895 -0.019 0.009", "Ga 1.962 -3.366 0.008", "Ga -1.935 3.383 0.008", "Ga -1.966 -3.366 0.008", "Ga -3.898 -0.019 0.008", "Ga 1.961 1.133 3.182", "Ga -0.005 -2.273 3.182", "Ga -1.971 1.133 3.182", "Ga 0.000 -2.233 -3.213", "Ga 1.934 1.117 -3.213", "Ga -1.934 1.117 -3.213"], "at_the_reference": ["Ti 0.000 0.000 0.000", "P 0.000 0.002 2.390", "P 0.000 -2.257 -0.799", "P -1.955 1.129 -0.799", "P 1.955 1.129 -0.799", "Ga -1.965 -3.365 0.017", "Ga -3.896 -0.019 0.017", "Ga 1.932 3.384 0.017", "Ga 3.897 -0.020 0.017", "Ga 1.965 -3.365 0.017", "Ga -1.931 3.384 0.016", "Ga -1.932 1.115 -3.201", "Ga 1.935 1.115 -3.200", "Ga -1.964 -1.132 3.177", "Ga 1.963 -1.132 3.177", "Ga 0.001 -2.233 -3.200", "Ga 0.000 2.270 3.177"]}, "run_times": ["r²SCAN relaxation of the perfect crystal, in VASP (2 atoms): 101 s on 16 vCPUs (AMD EPYC).", "r²SCAN relaxation of a fault, with single points of it and of the perfect crystal, in VASP, 2 runs (24 to 44 atoms): 534 to 1,458 s each on 32 vCPUs (AMD EPYC).", "a search of a guest's sites and forms on the learned potential PET-MAD (288 atoms): 121 s on 16 vCPUs (AMD EPYC).", "r²SCAN runs of the wide cell without a guest, in VASP, 2 runs (288 atoms): 1,115 to 5,786 s each on 32 vCPUs (AMD EPYC).", "r²SCAN relaxation and single point of a guest at one site, in VASP, 6 runs (288 atoms): 7,475 to 9,388 s each on 32 vCPUs (AMD EPYC).", "HSE06 single points on r²SCAN's structures, in VASP, 3 runs (288 atoms): 7,977 to 10,865 s each on 32 vCPUs (AMD EPYC, Intel Xeon).", "PBEsol search for the perfect crystal's volume, in VASP (2 atoms): 11 s on 16 vCPUs (AMD EPYC).", "PBEsol single points on r²SCAN's structures, in VASP, 3 runs (288 atoms): 1,007 to 1,463 s each on 32 vCPUs (AMD EPYC, Intel Xeon)."]}